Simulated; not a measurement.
{"what": "One H atom of 25 eV hits Si(100)-(2×1), with one F on each dimer atom, along the normal, as an ion from a plasma would", "aimed_at": "point 1 of an evenly scattered sequence", "series": "Other records change one of the energy, the projectile, the angle, the aim and the surface.", "method": "Born–Oppenheimer dynamics on r²SCAN forces from plane-wave PAW DFT in VASP, at a cutoff of 400 eV, with the PAW files Si_GW, H_GW and F_GW_new, the Γ point, Gaussian smearing of 0.08 eV and no dipole correction. Our script moved the atoms by velocity Verlet, with a varying time step. The slab was relaxed in r²SCAN, to forces of 0.02 eV/Å, and starts at rest, with no thermal or zero-point motion. The H arrives as a neutral atom with 25 eV far from the surface, and stands for an ion that has been neutralised on its way in. It starts spin-polarised, and the total spin is free to change. The atoms at the slab's back are on weak springs, with friction and a mass of at least 16 daltons, so that they take up the shock as a deep solid would. Atoms over 6.1 Å to the side of the first contact have a weaker friction, which takes up what would have spread sideways, unless the projectile has touched them or they're off their sites. Spin-polarised states are tried as atoms come loose. They're also tried every 70 steps while a bond is broken. If a trial's state is lower, and the atom or group that gains the moment is loose, that gets the difference back as motion, having been pulled back by too high a state. Otherwise the difference is lost. Whatever comes clear of the slab is taken out of the cell, and its energy is corrected for the rest of its way by calculating it and the slab apart. The run ends 60 fs after the last atom had 1 eV or was on its way out, or at a limit of time or steps. It goes on for up to 510 fs after the hardest collision while a halogen, or a projectile heavier than He, is driven in and most of the energy is potential, since it may then rebound. If a bond has changed, an atom other than H is over 2 Å from its place, or the slab has gained or lost an atom, it's then relaxed with its back held, which is a sudden quench. Any fall to another spin state that VASP made by itself, between trials, counts in the total's error.", "surface": "The slab was cut from the bulk crystal, with 7 atomic layers and an H-capped back. The lowest 2 layers and their H are held. For this impact it was repeated sideways, to 2 times the area and thickened by 2.7 Å of its crystal. The cell is Si₁₄₄F₁₆H₃₂, over 236 Å², and 13.2 Å thick. Here only 64 atoms count as its back, and the rest are free.", "known_errors": "This is one trajectory, and no yield or mean. The first collision changes smoothly with the aim and the energy, but what leaves and what damage stays can change wholly with a shift of a few tenths of an Å, as a real surface's vibrations would bring. The surface is undamaged, where one under a plasma is soon disordered. The electrons stay in their ground state, so an ion's neutralisation energy and any heating of the electrons are left out. Along the part of its path that lies no more than 1 Å outside the slab, Lindhard and Scharff's formula puts the projectile's loss to them at 6.1 eV (24% of its energy), which is only a rough guide for so slow an atom. The usual cells' sizes and frictions were tested with the learned potential NEP89 and a ZBL repulsion, on 780 impacts of Ar at 25 to 75 eV on 13 surfaces, against cells of about 800 to 1,500 atoms, which for the amorphous ones were wider but no deeper. The projectile's fate was the same in 97%, and the energy that it kept differed by a mean 0.4% of the impact's. Where either cell lost an atom off its top, both lost as many in about 70%. The counts of broken bonds differed by 28% of their mean. This sort of impact hasn't been checked against measurements.", "doubts": ["Some of these results are doubtful; see the notes after them."], "depths": "Depths count down from the host's top, which is the highest atom of its own elements in the slab at rest, outside any loose molecule, and are negative above that. Bonds are judged by distance.", "first_atoms_near_the_line_of_flight_in_r²SCAN": [{"atom": "Si", "depth_Å": 2.46, "off_the_line_by_Å": 1.31, "bonded_to": "4 Si", "its_shortest_bond_Å": 2.37}, {"atom": "Si", "depth_Å": 3.85, "off_the_line_by_Å": 0.63, "bonded_to": "4 Si", "its_shortest_bond_Å": 2.37}, {"atom": "Si", "depth_Å": 5.28, "off_the_line_by_Å": 1.89, "bonded_to": "4 Si", "its_shortest_bond_Å": 2.34}, {"atom": "Si", "depth_Å": 8.01, "off_the_line_by_Å": 1.31, "bonded_to": "4 Si", "its_shortest_bond_Å": 2.34}], "the_hardest_collision": {"about": "The step with the greatest force on the projectile, before anything had left. Its potential energy counts from the slab at rest and the projectile far away, and is a single point in each method on r²SCAN's structures. ", "fs": 32.5, "depth_Å": 6.18, "nearest_atom": "Si", "distance_Å": 0.76, "r²SCAN_force_eV_per_Å": 76.7, "the_projectile's_kinetic_energy_eV": 4.56, "potential_energy_eV": {"r²SCAN": 18.48, "r²SCAN+rVV10": 18.44, "PBEsol": 18.09, "RPBE": 18.64}, "the_methods'_spread": "0.55 eV, which is 2% of the impact's energy"}, "starting_structure": {"about": "36 atoms at and beneath the first contact, relaxed in r²SCAN. All places are in Cartesian Å, with x and y from the aim, and z from the host's top. The line of flight crosses x = y = 0 at z = 3.50.", "cell": [[10.872, 10.872, 0.0], [-10.872, 10.872, 0.0], [0.0, 0.0, 27.2]], "r²SCAN_gap_on_these_k-points_eV": 1.16, "atoms": ["F -2.00 1.12 1.52", "F 0.72 3.84 1.52", "F -4.72 -1.60 1.52", "F 0.96 -1.85 1.51", "F 3.68 0.87 1.51", "F -1.75 -4.56 1.51", "Si 1.35 -2.23 0.00", "Si -2.38 1.50 0.00", "Si 4.07 0.49 0.00", "Si 0.34 4.22 0.00", "Si 3.06 -3.94 0.00", "Si -1.37 -4.94 0.00", "Si -4.09 3.21 0.00", "Si -5.09 -1.22 0.00", "Si -0.57 2.41 -1.19", "Si -3.29 -0.31 -1.19", "Si 2.26 -0.42 -1.20", "Si -0.45 -3.14 -1.20", "Si 4.98 2.30 -1.20", "Si 2.15 5.13 -1.20", "Si 0.85 1.00 -2.46", "Si -1.87 -1.72 -2.46", "Si 3.56 3.71 -2.46", "Si 3.57 -1.73 -2.67", "Si -1.87 3.71 -2.67", "Si 0.85 -4.44 -2.67", "Si -4.59 0.99 -2.67", "Si -0.51 -0.37 -3.85", "Si 2.21 2.35 -3.85", "Si -3.23 -3.08 -3.85", "Si 2.21 -3.08 -4.00", "Si -3.23 2.35 -4.00", "Si 0.83 -1.70 -5.28", "Si -1.84 0.97 -5.28", "Si 3.55 1.02 -5.28", "Si 0.88 3.69 -5.28"]}, "notes_on_the_results": {"doubts": ["The run reached its limit of steps at 170 fs, so more might yet have happened."]}, "run_times": ["r²SCAN relaxation in VASP (192 atoms): 1,748 s on 32 vCPUs (AMD EPYC).", "single points of a free atom or molecule in VASP, in several spin states (r²SCAN) (1 atoms): 30 s on 16 vCPUs (AMD EPYC).", "a leg of a r²SCAN trajectory in VASP, 7 runs (193 atoms): 1,853 to 7,673 s each on 32 vCPUs (AMD EPYC, Intel Xeon).", "single points in VASP (r²SCAN, r²SCAN+rVV10, PBEsol, RPBE), 2 runs (192 to 193 atoms): 450 to 603 s each on 32 vCPUs (AMD EPYC, Intel Xeon).", "single points of a free atom or molecule in VASP, in several spin states (r²SCAN, r²SCAN+rVV10, PBEsol, RPBE) (1 atoms): 65 s on 16 vCPUs (AMD EPYC).", "r²SCAN single point in VASP, with Bader's charges by critic2 (192 atoms): 302 s on 32 vCPUs (Intel Xeon)."]}